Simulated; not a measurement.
{"series": "Adsorption of the compounds MMe3 on bare NiSi(010), in the setting Pnma, whose b is the shortest axis", "what_changes": "the central atom M", "about": "These values are gathered from the members' own records, and the series may have further members that aren't given here. A pair of members is compared in the methods that have both. The methods disagree on it if two put it in opposite orders, each by more than any stated margin, and it's otherwise too close to tell if one is within that margin. Signs are counted likewise. A percentage is null where the mean size is within the margin. Agreement between methods doesn't show that they're right.", "quantities": [{"quantity": "adsorption energy, in eV", "methods_and_checks": ["Plane-wave PAW DFT, with one adsorbate in a periodic slab's cell. A learned potential proposed the poses, r²SCAN+rVV10 relaxed the best, and the other functionals took its lowest structure, which they relaxed again on metals and left as it was elsewhere, so another form may be lower in them. Each value is for the lowest structure found in which the adsorbate stays whole, counted from the clean slab and the free adsorbate, and is negative for binding. A member that reacted in every start, or in effect in its lowest structure, is missing. Reactions weren't searched for and no barrier was calculated, so a member with no remark on a lower product may be only metastable too. Members can also differ in their cell, as each one's coverage shows, and unlike surfaces in their slab's thickness and in how fully they're ended."], "members": [{"member": "BMe3", "note": "0.9 per nm²; B bonded to the surface's Ni at 2.25 Å; counted from a metastable form of the clean slab; its class is unchecked against measurements; its own record has a doubt", "r²SCAN+rVV10": -0.66, "rev-vdW-DF2": -0.45, "vdW-DF2": -0.34}, {"member": "AlMe3", "note": "0.9 per nm²; Al bonded to the surface's Ni at 2.40 Å; counted from a metastable form of the clean slab; counted from the monomer, though its vapour can be largely dimers; the search also met a lower product of a reaction, at -2.96 eV in r²SCAN+rVV10; its class is unchecked against measurements; its own record has a doubt", "r²SCAN+rVV10": -1.29, "rev-vdW-DF2": -1.02, "vdW-DF2": -0.33}, {"member": "GaMe3", "note": "0.9 per nm²; Ga bonded to the surface's Ni at 2.50 Å; counted from a metastable form of the clean slab; the search also met a lower product of a reaction, at -2.81 eV in r²SCAN+rVV10; its class is unchecked against measurements; its own record has a doubt", "r²SCAN+rVV10": -1.14, "rev-vdW-DF2": -0.89}, {"member": "InMe3", "note": "0.9 per nm²; In bonded to the surface's Ni at 2.67 Å, with 1 In–C bond much stretched; counted from a metastable form of the clean slab; the search also met a lower product of a reaction, at -4.23 eV in r²SCAN+rVV10; its class is unchecked against measurements; its own record has a doubt"}]}]}